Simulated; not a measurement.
{"material": "Fm-3m ZrN(100) on Cmcm Gd₃NbO₇(010)", "family": "metals on semiconductors and insulators", "design": {"substrate": "Gd3NbO7", "film": "ZrN", "fit": 1}, "method": "One abrupt interface between two stoichiometric slabs in vacuum, at 0 K, with the film strained to the substrate. Indices are on the axes of each space group's standard setting. Each crystal was relaxed beforehand in r²SCAN+rVV10 in VASP. The learned potential PET-MAD ranked its faces and endings, and with D3 chose the arrangement, and but for magnetic metals and some other magnets set the film's thinning and inner displacements and each slab's far face, which DFT holds as they are. r²SCAN+rVV10 in our DFT code (PAW, 480 eV, dipole correction) relaxed up to 6 Å on each side of the interface, and the same atoms of each slab alone, for up to three pairs of endings. The values are those of the pair with the highest work of separation less the cost of its two cuts, which is the potential's less what the bare slabs gain in DFT. Band edges are those of the unstrained bulk crystals in HSE06, plus any spin–orbit shift from r²SCAN in VASP, lined up by the atoms' potentials in each slab's middle, and followed to the interface along any field there.", "check_against_measurements": {"summary": "The barriers were compared with published measurements on 249 pairs, whatever face was measured and with a pair's two barriers related by its measured gap, and were 0.45 eV off for electrons and 0.53 for holes (root mean square), with the largest misses on wide gaps. Their differences between two substrates under one metal beat predicting none, though for electrons only narrowly without the gaps of over 5 eV, but those between two metals on one substrate didn't: they were 0.44 eV off against 0.38, though 70% of those measured at 0.2 eV or more had the right sign. The works were compared with those of 62 pairs, mostly from liquid drops on ceramics or glass and then raised by 28% (the median by which the solid metals' calculated surface energies exceed their liquids' measured surface tensions), and were 0.76 J/m² too high on average, most of all on nitrides, SiC and diamond, and their differences were worse than predicting none (1.04 against 0.54 J/m²). The dipole is unchecked. Where two metals' barriers were calculated to differ by 0.65 eV or more, the measured difference was typically a third of that, so a ranking of metals is the calculation's, and may not hold in real contacts. The 25 electron barriers that were calculated at 0.6 eV or less, with 1.5 eV or more for holes, were 0.5 eV too low on average. About a fifth of the library was added after this comparison: most of its magnets, ordered alloys and semimetals, every crystal of over 24 atoms, and those with Pr, Nd or a noble gas. Eleven electron barriers with those metals, seven of them Cr's, were then 0.77 eV off, or 0.43 without Cr on BN, which was 2.2 eV too low. Three more were stopped unfinished.", "properties": {"electron barrier": {"bar": "missed, with an error in a change of substrate of 0.63 eV, against a bar of 0.40 and 1.31 for predicting no change", "least_change_taken_as_resolved": "0.65 eV"}, "hole barrier": {"bar": "missed, with an error in a change of substrate of 0.80 eV, against a bar of 0.40 and 1.71 for predicting no change", "least_change_taken_as_resolved": "0.8 eV"}}, "failed": {"a barrier's change between two metals on one substrate": "an error of 0.44 eV, against a bar of 0.40 and 0.38 for predicting no change", "work of separation": "an error in a change of 1.04 J/m², against a bar of 0.45 and 0.54 for predicting no change"}}, "known_limit": "Against measurements of liquid metals on crystals with a gap, this method's works of separation did worse than predicting no change. They are those of ideal, clean faces, and can be many times the measured ones, above all on diamond, SiC and nitrides. Where our DFT code holds a lanthanide's 4f shell in the core, it uses pslibrary's PAW files with an added f projector. That projector was set by agreement with VASP, so a repeat in VASP isn't wholly independent.", "warnings": ["The 4f electrons of Gd are held in the core, as for a trivalent atom, by pslibrary's PAW files with an added f projector that was set by agreement with VASP.", "Nothing tests how far the two crystals would react in time, or whether this interface could be grown. Other faces, endings or oxygen contents can give very different values."], "caution": "Some of these results are doubtful; see the notes after them.", "substrate": {"formula": "Gd3NbO7", "space_group": "Cmcm", "lattice_lengths_A": [7.429, 10.543, 7.512], "face": "(010)", "cells_in_the_ending": 1, "outer_planes_before_relaxing": "O, Gd₂ at 1.4 Å, O₅ at 2.5 Å (the cut goes through a plane of O₆, and leaves it partly filled, with O)", "on_the_relaxed_bare_face": "each element's outermost atom lies at a depth of 0.0 Å for O, 1.3 Å for Gd and 3.6 Å for Nb", "hse06_gap_eV": 4.26, "r2scan_rvv10_gap_without_spin_orbit_coupling_eV": 3.24, "spin_orbit_coupling_included": true, "bare_ionisation_energy_eV": 6.92, "bare_electron_affinity_eV": 2.66}, "film": {"formula": "ZrN", "space_group": "Fm-3m", "lattice_lengths_A": [4.58, 4.58, 4.58], "face": "(100)", "cells_in_the_ending": 1, "outer_planes_before_relaxing": "ZrN, ZrN at 2.3 Å", "on_the_relaxed_bare_face": "each element's outermost atom lies at a depth of 0.0 Å for N and 0.1 Å for Zr", "note": "The lattice lengths are the unstrained crystal's, and the bare levels the strained film's.", "bare_work_function_eV": 2.18}, "fit": "5 cells of ZrN(100) on 1 of Gd₃NbO₇(010), with [031] along [100], in 55.8 Å² and 148 atoms; the film is strained by +3.7% and +2.6% in the plane and −0.9% along its normal", "values": {"electron_barrier_eV": 0.75, "hole_barrier_eV": 3.51, "work_of_separation_J_per_m2": 0.98, "shortest_distance_across_A": 1.96, "interface_dipole_eV": -1.23}, "standard_errors": {}, "definitions": {"electron_barrier_eV": "The substrate's conduction edge less the Fermi level.", "hole_barrier_eV": "The Fermi level less the substrate's valence edge.", "work_of_separation_J_per_m2": "The energy to part the interface into two relaxed slabs, with the film still strained.", "shortest_distance_across_A": "The shortest distance between an atom of the substrate and one of the film.", "interface_dipole_eV": "How far joining raises the film's levels against the substrate's, from where a common vacuum level puts them."}, "search": ["the learned potential PET-MAD, with D3's dispersion, relaxed 32 placings, and has a work of separation of 1.14 J/m² for this one", "Gd₃NbO₇ ends, before relaxing and in one cell of its face, in O, Gd₂ at 1.4 Å, O₅ at 2.5 Å (the cut goes through a plane of O₆, and leaves it partly filled, with O)", "ZrN ends, before relaxing and in one cell of its face, in ZrN, ZrN at 2.3 Å", "the potential has no spin, and was given Y in place of Gd"], "other_endings": [], "bonding": "shortest distance across 1.96 Å (Zr–O, the film's atom first); contacts within 1.17 times their covalent radii and 0.7 Å of both atoms' shortest: Zr–O 1.8 per nm² at 1.96 Å, N–Gd 1.8 per nm² at 2.64 Å, Zr–Gd 1.8 per nm² at 3.56 Å", "structure": {"cell_A": [[7.429, 0.0, 0.0], [0.0, 7.512, 0.0], [0.0, 0.0, 50.4]], "symbols": "O Gd Gd O O O O O O Gd Gd Nb Nb O O O O O O O Gd Gd Gd Gd O O O O O O O Gd Gd Nb Nb O O O O O O O Gd Gd Gd Gd O O O O O O O Gd Gd Nb Nb O O O O O O O Gd Gd Gd Gd O O O O O O O Gd Gd Nb Nb O O O O O O Gd Gd O Zr N Zr N Zr N Zr N Zr N Zr N Zr N Zr N Zr N Zr N Zr N Zr N Zr N Zr N Zr N Zr N Zr N Zr N Zr N Zr N Zr N Zr N Zr N Zr N Zr N Zr N Zr N Zr N Zr N Zr N", "substrate_atoms": 88, "positions_from_the_learned_potential_A": [[7.34, 5.63, 7.34], [5.76, 5.65, 8.66], [1.55, 5.61, 8.6], [3.64, 5.62, 9.37], [5.79, 0.14, 9.69], [5.8, 3.64, 9.65], [1.54, 0.11, 9.6], [1.53, 3.6, 9.62], [7.4, 5.63, 10.24], [3.73, 3.89, 10.91], [3.46, 7.41, 10.87], [7.41, 3.69, 10.78], [7.36, 0.06, 10.79], [7.43, 1.88, 11.55], [1.55, 7.33, 12.15], [1.43, 4.0, 12.18], [6.2, 7.24, 12.3], [5.97, 3.97, 12.21], [3.72, 1.88, 11.96], [3.73, 5.66, 12.22], [1.72, 1.89, 13.26], [5.71, 1.87, 13.26], [1.94, 5.66, 13.61], [5.48, 5.61, 13.64], [0.0, 1.88, 14.63], [0.0, 5.63, 14.7], [2.26, 0.24, 14.76], [2.26, 3.52, 14.76], [5.17, 0.24, 14.76], [5.17, 3.52, 14.76], [3.71, 5.63, 15.37], [0.0, 3.76, 16.07], [0.0, 0.0, 16.07], [3.71, 3.76, 16.07], [3.71, 0.0, 16.07], [3.71, 1.88, 16.76], [5.17, 7.27, 17.37], [5.17, 3.99, 17.37], [2.26, 7.27, 17.37], [2.26, 3.99, 17.37], [0.0, 1.88, 17.43], [0.0, 5.63, 17.5], [5.44, 1.88, 18.51], [1.99, 1.88, 18.51], [5.7, 5.63, 18.89], [1.72, 5.63, 18.89], [3.71, 1.88, 19.9], [3.71, 5.63, 19.97], [5.97, 0.24, 20.03], [5.97, 3.52, 20.03], [1.46, 0.24, 20.03], [1.46, 3.52, 20.03], [0.0, 5.63, 20.64], [3.71, 3.76, 21.34], [3.71, 0.0, 21.34], [0.0, 3.76, 21.34], [0.0, 0.0, 21.34], [0.0, 1.88, 22.04], [1.46, 7.27, 22.64], [1.46, 3.99, 22.64], [5.97, 7.27, 22.64], [5.97, 3.99, 22.64], [3.71, 1.88, 22.7], [3.71, 5.63, 22.77], [1.78, 1.85, 23.78], [5.67, 1.89, 23.7], [2.0, 5.62, 24.13], [5.43, 5.66, 24.11], [7.39, 1.78, 25.09], [7.43, 5.64, 25.37], [2.2, 0.18, 25.23], [2.19, 3.51, 25.46], [4.86, 0.28, 25.02], [5.22, 3.53, 25.23], [3.74, 5.6, 25.87], [7.25, 3.61, 26.3], [0.3, 0.07, 26.48], [3.75, 3.83, 26.72], [3.8, 7.46, 26.56], [3.78, 1.86, 27.12], [5.52, 7.38, 27.54], [5.47, 3.84, 27.77], [2.18, 7.36, 27.77], [2.67, 3.93, 28.28], [0.2, 1.94, 27.88], [5.58, 1.8, 28.59], [2.15, 1.84, 28.86], [3.96, 1.09, 29.73], [1.86, 1.93, 42.89], [4.09, 1.17, 43.06], [2.6, 4.18, 40.73], [1.86, 1.92, 40.77], [1.86, 1.93, 38.48], [7.06, 2.68, 38.48], [2.6, 4.18, 36.21], [1.86, 1.93, 36.21], [1.86, 1.92, 33.92], [2.6, 4.18, 33.9], [2.61, 4.23, 31.75], [1.81, 1.95, 31.51], [3.34, 6.43, 42.89], [5.57, 5.68, 43.06], [4.08, 1.17, 40.73], [3.34, 6.43, 40.77], [3.34, 6.43, 38.48], [1.11, 7.18, 38.48], [4.08, 1.17, 36.21], [3.34, 6.43, 36.21], [3.34, 6.44, 33.96], [4.09, 1.17, 33.95], [4.1, 1.12, 31.68], [3.34, 6.38, 31.7], [6.31, 0.42, 42.89], [1.11, 7.18, 43.06], [7.06, 2.68, 40.73], [6.31, 0.42, 40.77], [6.31, 0.42, 38.48], [4.08, 1.17, 38.48], [7.06, 2.68, 36.21], [6.31, 0.42, 36.21], [6.31, 0.43, 33.94], [7.06, 2.68, 33.92], [7.07, 2.72, 31.8], [6.32, 0.41, 31.62], [0.37, 4.93, 42.89], [2.6, 4.18, 43.06], [1.11, 7.18, 40.73], [0.37, 4.93, 40.77], [0.37, 4.93, 38.48], [5.57, 5.68, 38.48], [1.11, 7.18, 36.21], [0.37, 4.93, 36.21], [0.38, 4.93, 33.95], [1.11, 7.18, 33.91], [1.08, 7.15, 31.78], [0.37, 4.95, 31.63], [4.83, 3.43, 42.89], [7.06, 2.68, 43.06], [5.57, 5.68, 40.73], [4.83, 3.43, 40.77], [4.83, 3.43, 38.48], [2.6, 4.18, 38.48], [5.57, 5.68, 36.21], [4.83, 3.43, 36.21], [4.81, 3.41, 33.94], [5.57, 5.68, 33.91], [5.57, 5.66, 31.78], [4.85, 3.46, 31.64]], "relaxed_positions_A": [[7.34, 5.63, 7.34], [5.76, 5.65, 8.66], [1.55, 5.61, 8.6], [3.64, 5.62, 9.37], [5.79, 0.14, 9.69], [5.8, 3.64, 9.65], [1.54, 0.11, 9.6], [1.53, 3.6, 9.62], [7.4, 5.63, 10.24], [3.73, 3.89, 10.91], [3.46, 7.41, 10.87], [7.41, 3.69, 10.78], [7.36, 0.06, 10.79], [7.43, 1.88, 11.55], [1.55, 7.33, 12.15], [1.43, 4.0, 12.18], [6.2, 7.24, 12.3], [5.97, 3.97, 12.21], [3.72, 1.88, 11.96], [3.73, 5.66, 12.22], [1.72, 1.89, 13.26], [5.71, 1.87, 13.26], [1.94, 5.66, 13.61], [5.48, 5.61, 13.64], [0.0, 1.88, 14.63], [0.0, 5.63, 14.7], [2.26, 0.24, 14.76], [2.26, 3.52, 14.76], [5.17, 0.24, 14.76], [5.17, 3.52, 14.76], [3.71, 5.63, 15.37], [0.0, 3.76, 16.07], [0.0, 0.0, 16.07], [3.71, 3.76, 16.07], [3.71, 0.0, 16.07], [3.71, 1.88, 16.76], [5.17, 7.27, 17.37], [5.17, 3.99, 17.37], [2.26, 7.27, 17.37], [2.26, 3.99, 17.37], [0.0, 1.88, 17.43], [0.0, 5.63, 17.5], [5.44, 1.88, 18.51], [1.99, 1.88, 18.51], [5.7, 5.63, 18.89], [1.72, 5.63, 18.89], [3.71, 1.88, 19.9], [3.71, 5.63, 19.97], [5.97, 0.24, 20.03], [5.97, 3.52, 20.03], [1.46, 0.24, 20.03], [1.46, 3.52, 20.03], [0.0, 5.63, 20.64], [3.71, 3.76, 21.34], [3.71, 0.0, 21.34], [0.0, 3.76, 21.34], [0.0, 0.0, 21.34], [0.0, 1.88, 22.04], [1.46, 7.27, 22.64], [1.46, 3.99, 22.64], [5.97, 7.27, 22.64], [5.97, 3.99, 22.64], [3.71, 1.88, 22.7], [3.71, 5.63, 22.77], [1.78, 1.86, 23.8], [5.67, 1.89, 23.74], [2.01, 5.62, 24.19], [5.43, 5.66, 24.18], [7.4, 1.79, 25.15], [7.43, 5.64, 25.39], [2.22, 0.19, 25.28], [2.22, 3.52, 25.44], [4.88, 0.27, 25.08], [5.22, 3.54, 25.27], [3.73, 5.61, 25.95], [7.27, 3.61, 26.39], [0.27, 0.08, 26.55], [3.73, 3.83, 26.78], [3.79, 7.49, 26.65], [3.76, 1.88, 27.22], [5.47, 7.39, 27.62], [5.41, 3.88, 27.83], [2.17, 7.37, 27.83], [2.55, 3.95, 28.24], [0.18, 1.92, 27.91], [5.57, 1.84, 28.76], [2.09, 1.86, 29.02], [3.92, 1.01, 29.83], [1.83, 1.89, 43.0], [4.06, 1.14, 43.17], [2.58, 4.15, 40.84], [1.83, 1.89, 40.88], [1.83, 1.89, 38.58], [7.03, 2.65, 38.58], [2.58, 4.15, 36.31], [1.83, 1.89, 36.31], [1.84, 1.9, 34.04], [2.58, 4.16, 34.0], [2.62, 4.2, 31.88], [1.8, 1.92, 31.65], [3.32, 6.4, 43.0], [5.55, 5.65, 43.17], [4.06, 1.14, 40.84], [3.32, 6.4, 40.88], [3.32, 6.4, 38.58], [1.09, 7.15, 38.58], [4.06, 1.14, 36.31], [3.32, 6.4, 36.31], [3.33, 6.42, 34.1], [4.06, 1.14, 34.05], [4.06, 1.09, 31.79], [3.31, 6.35, 31.84], [6.29, 0.39, 43.0], [1.09, 7.15, 43.17], [7.03, 2.65, 40.84], [6.29, 0.39, 40.88], [6.29, 0.39, 38.58], [4.06, 1.14, 38.58], [7.03, 2.65, 36.31], [6.29, 0.39, 36.31], [6.29, 0.43, 34.07], [7.04, 2.65, 34.0], [7.04, 2.72, 31.89], [6.29, 0.36, 31.76], [0.35, 4.9, 43.0], [2.58, 4.15, 43.17], [1.09, 7.15, 40.84], [0.35, 4.9, 40.88], [0.35, 4.9, 38.58], [5.55, 5.65, 38.58], [1.09, 7.15, 36.31], [0.35, 4.9, 36.31], [0.34, 4.89, 34.09], [1.08, 7.16, 34.0], [1.05, 7.1, 31.89], [0.35, 4.92, 31.77], [4.81, 3.4, 43.0], [7.04, 2.65, 43.17], [5.55, 5.65, 40.84], [4.8, 3.4, 40.88], [4.8, 3.4, 38.58], [2.58, 4.15, 38.58], [5.55, 5.65, 36.31], [4.8, 3.4, 36.31], [4.8, 3.37, 34.07], [5.55, 5.65, 34.01], [5.54, 5.66, 31.88], [4.81, 3.43, 31.76]], "largest_force_eV_per_A": 0.056}, "notes_on_the_results": {"warnings": ["Gd₃NbO₇'s bare levels, and so the dipole, are those of its partly filled plane, and may be far from a real surface's. So may the line-up, where the crystals hardly bond."]}, "run_times": ["structure search with the learned potential PET-MAD and D3 (148 atoms): 254 s on 16 vCPUs (Intel Xeon).", "r²SCAN+rVV10 potentials and edges of a bulk crystal in our DFT code (22 atoms): 8 s on 16 vCPUs (AMD EPYC).", "HSE06 band edges of a bulk crystal in our DFT code (22 atoms): 48 s on 60 vCPUs (AMD EPYC).", "r²SCAN+rVV10 relaxation of a slab in our DFT code, 2 runs (88 to 148 atoms): 211 to 2,997 s each on 16 vCPUs (AMD EPYC, Intel Xeon).", "r²SCAN+rVV10 single point of a slab in our DFT code, 2 runs (88 to 148 atoms): 205 to 3,787 s each on 16 vCPUs (AMD EPYC).", "r²SCAN+rVV10 relaxation of a slab in our DFT code (60 atoms): 37 s on 16 vCPUs (AMD EPYC).", "r²SCAN+rVV10 single point of a slab in our DFT code (60 atoms): 21 s on 16 vCPUs (AMD EPYC)."]}